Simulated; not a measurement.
{"reaction": "MoOCl4 + Si(OH)(OSiH3)3 → MoO(OSi(OSiH3)3)Cl3 + HCl", "site": "Si(OH)(OSiH3)3 stands for a lone silanol. The surface is silica.", "what": "Exchange. It breaks Mo–Cl and H–O, and makes Mo–O and H–Cl.", "about": "In area-selective deposition, unwanted growth often starts at a few sites or flaws of the surface that should stay bare. This is one first reaction at such a site, of a precursor, a fragment of one, an inhibitor, a co-reactant or a by-product. The second reactant is a small molecule that stands for one site of a surface, and its other groups only cap the bonds that would go on into the solid. It's free in the gas, so it lacks the solid's stiffness, crowding and neighbouring sites, and a cap that bends round and binds can set a value or a trend. Each molecule is taken as a monomer, though some dimerise, as many of Al's do. The entropies and rates are those of two free molecules, so they don't give a chance of sticking to a surface. The reaction was listed by rule, so the same pair may react faster in another way, and its molecules may never have been made. A complex may be held by a cap, and needn't be the lowest. Formulas show which atoms were joined at the start, and no multiple bonds.", "method": {"program": "PySCF 2.15.1, in Gaussian basis sets with density fitting. Elements beyond Kr have scalar-relativistic core potentials, and lighter ones no relativity.", "search": "The learned potential OrbMol-v2 searched each molecule's shapes, conformers and spins. It sought the path from random guesses with the bonds half made, and by drawing the free molecules together, and followed each saddle down on both sides. Isomers of one complex are taken to interconvert freely.", "structures": "The lowest few forms of each molecule and the lowest path's saddles were relaxed in ωB97X-D3(BJ), in def2-TZVP with def2-SVP on C and H. So were that path's intermediates, and the reactants' complex and the deepest one where the potential binds them by over 34 kJ/mol, in one whole spin. That functional also gave the harmonic vibrations (by finite differences), the dipoles, the Mayer bond orders and the Hirshfeld charges, whose free atoms are spherical, spin-restricted Hartree–Fock ones.", "energies": "Single points on those structures in def2-TZVPD, with no counterpoise correction. ωB97M-V is the main method, and each molecule has the spin that is lowest in it. Open shells are unrestricted, and so is a singlet saddle, pair's complex or molecule with a partly filled d shell, where ωB97X-D3(BJ) finds that lower. Those states were tested for stability only in that functional, from which the others start. The d⁰ molecules of Cr, Ru and Os were tested too, unless a doubt says otherwise, but are taken as open shells only where all four functionals prefer that by 8 kJ/mol or more, since exact exchange favours it. Other singlet molecules are restricted and untested. r²SCAN has no exact exchange, and usually puts barriers too low. Spin–orbit coupling is left out, but for the levels of free O, OH and halogen atoms, which are from separate first-order PBE0 runs in our DFT code.", "thermal_terms": "Ideal gases at 1 bar, of rigid rotors with unscaled harmonic vibrations, each in one conformer. The entropy of modes under about 100 cm⁻¹ is damped by Grimme's formula. All the methods share these terms.", "rates": "Transition-state theory from the free reactants over each saddle, with Eckart's tunnelling. That is in series with their meeting, as hard spheres 5 Å across, and with the products' parting, by detailed balance with such a meeting (or for a single product, with its falling apart at kT/h). They're forward rates, in the limit of high pressure, with any complex in a steady state. An error of 10 kJ/mol changes one eightfold at 300 °C. The shared entropies' error can be tenfold too, and isn't in the spread."}, "known_errors": ["Against measurements on small molecules, ωB97M-V missed three of our five marks. Its reaction enthalpies are off by 7 kJ/mol on average (8%) in 27 cases with no transition metal, which passed, and by 20 (24%) in 14 with one, which missed. Its 16 rates of abstraction are off threefold on average, which passed. Its 12 other rates are off twentyfold, and their changes between like cases by 106%, which missed. The worst are its only two of transition metals: Ti(NMe2)4 with NH3 is ten million times too slow, for no known reason, and Fe(CO)4 with H2, which changes spin, 20,000 times too fast. Its 20 activation energies are off by 7 kJ/mol (42%), which missed. In that order CCSD(T), which lacks that Ti case, is off by 6%, 16%, elevenfold, eightfold and 21%. Four more cases have no calculated rate. Nearly all the rates are of silanes and germanes, and none is of Mo, W, Ru, Rh or Ir, nor of an exchange between centres, a silylation, an addition to an oxo or a transfer of O.", "In 47 random cases with a rate, most of them small, a separate search from other random starts gave one over ten times higher in 1 (2%), by 300,000 times, and over ten times lower in 2.", "DFT refines only the potential's lowest saddle for a stage, unless that fails. ", "No site's model was checked against a measurement on a surface. So a small difference between two sites may be chance."], "molecules": {"MoOCl4": {"spin": "singlet", "reacting_bonds": ["Mo–Cl 2.27 Å, order 1.09"], "charges_e": ["Mo +0.82"], "dipole_D": 0.01, "symmetry_number": 4}, "Si(OH)(OSiH3)3": {"spin": "singlet", "reacting_bonds": ["H–O 0.96 Å, order 0.93"], "dipole_D": 0.85, "symmetry_number": 1}, "MoO(OSi(OSiH3)3)Cl3": {"spin": "singlet", "reacting_bonds": ["Mo–O 1.85 Å, order 1.04"], "charges_e": ["Mo +0.88"], "dipole_D": 3.25, "symmetry_number": 1}, "HCl": {"spin": "singlet", "reacting_bonds": ["H–Cl 1.28 Å, order 0.99"], "dipole_D": 1.26, "symmetry_number": 1}}, "reaction_enthalpy_at_298_K_kJ_mol": {"ωB97M-V": -43.8, "PW6B95-D3(BJ)": -43.5, "PBE0-D3(BJ)": -32.3, "r²SCAN-D4": -28.6, "range": "15.2 kJ/mol, 41% of their mean size", "signs": "agree"}, "of_which_zero_point_kJ_mol": -6.3, "reaction_entropy_at_298_K_J_mol_K": -65.3, "ωB97M-V_reaction_free_energy_at_1_bar_kJ_mol": {"100 °C": -19.8, "200 °C": -14.0, "300 °C": -8.4, "400 °C": -3.0}, "paths": [{"whole_spin": "singlet", "tries": 224, "path": "The lowest found. A lower one may exist.", "stages": [{"saddle_between": "the reactants' complex and the products' complex, by descents on the potential, whose saddle is like this one", "imaginary_mode_cm-1": "887i", "enthalpy_over_the_free_reactants_at_298_K_kJ_mol": {"ωB97M-V": 1.2, "PW6B95-D3(BJ)": -2.2, "PBE0-D3(BJ)": -0.9, "r²SCAN-D4": -2.0, "range": "3.4 kJ/mol, of values near zero", "signs": "too near zero to tell"}, "of_which_zero_point_kJ_mol": -7.3, "entropy_at_298_K_J_mol_K": -213.6, "parting": ["Mo–Cl 2.75 Å, order 0.53", "H–O 1.22 Å, order 0.37"], "forming": ["Mo–O 2.02 Å, order 0.60", "H–Cl 1.54 Å, order 0.54"], "charge_on_the_first_reactants_atoms_e": 0.07, "structure_Å": "Mo 0.00 0.00 0.00; Cl -0.10 2.22 -0.39; Cl 0.68 -2.11 0.65; Cl 2.65 0.58 0.46; Cl 0.49 -0.50 -2.12; O -1.60 -0.29 0.10; O 0.43 0.49 1.91; H 1.59 0.65 1.58; Si -0.03 -0.19 3.36; O -0.29 1.02 4.39; Si 0.46 1.60 5.74; H 0.33 0.63 6.85; H 1.90 1.83 5.45; H -0.20 2.88 6.10; O 1.17 -1.11 3.90; Si 2.38 -2.21 3.70; H 3.32 -1.74 2.66; H 3.08 -2.31 5.01; H 1.81 -3.53 3.34; O -1.39 -1.00 3.09; Si -2.00 -2.51 2.88; H -2.41 -2.68 1.46; H -3.18 -2.65 3.76; H -0.98 -3.52 3.24"}], "lowest_complexes_found": [{"what": "the reactants' complex", "enthalpy_over_the_free_reactants_at_298_K_kJ_mol": {"ωB97M-V": -71.2, "PW6B95-D3(BJ)": -74.4, "PBE0-D3(BJ)": -66.5, "r²SCAN-D4": -62.7, "range": "11.7 kJ/mol, 17% of their mean size", "signs": "agree"}, "entropy_at_298_K_J_mol_K": -201.7, "parting": ["Mo–Cl 2.30 Å, order 1.05", "H–O 0.97 Å, order 0.89"], "forming": ["Mo–O 2.40 Å, order 0.21", "H–Cl 2.63 Å, order 0.00"], "charge_on_the_first_reactants_atoms_e": 0.0}]}], "rates": {"°C": [100, 200, 300, 400], "log10_rate_constant_cm3_per_molecule_and_s": {"ωB97M-V": [-17.7, -17.5, -17.4, -17.2], "PW6B95-D3(BJ)": [-17.3, -17.2, -17.1, -17.0], "PBE0-D3(BJ)": [-17.5, -17.4, -17.2, -17.1], "r²SCAN-D4": [-17.3, -17.2, -17.1, -17.0], "range": [0.4, 0.3, 0.3, 0.2]}, "ωB97M-V_log10_chance_per_collision": [-8.0, -7.9, -7.8, -7.7], "ωB97M-V_limited_at_300_°C_by": "a saddle", "ωB97M-V_tunnelling_factor_at_the_highest_saddle": [1.3, 1.2, 1.1, 1.1]}, "doubts": ["Some of these results are doubtful; see the notes after them."], "notes_on_the_results": {"doubts": ["In the product the new group has bent back and binds the metal again (Mo–O 2.53 Å, order 0.15), which lowers its enthalpy and entropy. A surface may not allow that, unless it's by a neighbouring group of the site itself."]}, "run_times": ["search over shapes, conformers and spins, with the learned potential OrbMol-v2, 4 runs (2 to 22 atoms): 10 to 234 s each on 4 vCPUs (AMD EPYC).", "ωB97X-D3(BJ) relaxations and vibrations, and single points in four functionals, in PySCF (6 atoms): 326 s on 8 vCPUs (AMD EPYC).", "ωB97X-D3(BJ) relaxations and vibrations, and single points in four functionals, in PySCF (18 atoms): 841 s on 16 vCPUs (AMD EPYC).", "ωB97X-D3(BJ) relaxations and vibrations, and single points in four functionals, in PySCF (22 atoms): 4,207 s on 32 vCPUs (AMD EPYC).", "ωB97X-D3(BJ) relaxations and vibrations, and single points in four functionals, in PySCF (2 atoms): 8 s on 4 vCPUs (AMD EPYC).", "search for a reaction's path, with the learned potential OrbMol-v2, 2 runs (24 atoms): 913 to 994 s each on 16 vCPUs (AMD EPYC).", "ωB97X-D3(BJ) saddle search and vibrations, and single points in four functionals, in PySCF (24 atoms): 4,959 s on 32 vCPUs (AMD EPYC).", "ωB97X-D3(BJ) relaxation of a complex, its vibrations, and single points in four functionals, in PySCF (24 atoms): 6,071 s on 32 vCPUs (AMD EPYC)."]}